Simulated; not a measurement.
{"series": "Thermal ALD from [RhCl(PF3)2]2 and Si2H6", "what_changes": "the film or its face", "about": "These values are gathered from the members' own records, and the series may have further members that aren't given here. A pair of members is compared in the methods that have both. The methods disagree on it if two put it in opposite orders, each by more than any stated margin, and it's otherwise too close to tell if one is within that margin. Signs are counted likewise. A percentage is null where the mean size is within the margin. Agreement between methods doesn't show that they're right.", "quantities": [{"quantity": "the lowest temperature at which the film grows, limited or not, in K", "methods_and_checks": ["Our own mean-field simulations of thermal ALD on one face of the film, every 25 °C from 50 to 650 °C, with rate constants from plane-wave DFT: rev-vdW-DF2's structures and vibrations, and each functional's single points. Doses are 10 Pa of the precursor for 2 s and 100 Pa of each co-reactant for 10 s. optB88-vdW is close kin to rev-vdW-DF2, and RPBE has no dispersion, which can give a molecule a false barrier to landing. The model has only the film's own surface and buries free carbon only where a quantity says so, so it can miss the decomposition that ends a real window. It assumes that by-products never return, so that an uphill cycle can run, that a dose of Si or B limits itself, and that just one layer of a compound film can react in a cycle, and mixes freely. It also assumes that H and a co-reactant's own species don't crowd the precursor's, though in DFT's layers they do. Many windows rest on that, so a note gives rev-vdW-DF2's value with shared crowding where it differs. Each cycle has its own list of steps, whose choice can change a carbon-bearing precursor's growth hundreds of times, and decide whether there is any. A full layer can jam, since a step's products need their whole size in it, which can give a false lack of growth. Growth can be very sensitive to those sizes: making one residue 7% smaller cut one cycle's a hundredfold, and giving fragments that differ only in H their own sizes, in place of one, moved some onsets by over 200 K, in several functionals alike. Growth counts as the film's where it's near its composition, the precursor doesn't go on depositing with its residues, and no one foreign solid stays favoured, with over one atom a nm² of its foreign elements on the face, through all the doses (in unlimited growth, the precursor's) of the last cycle, or of most of the last ones where they swing. One usually is after some dose, so a real film may be impure. Growth doesn't count as self-limited where a longer dose of the precursor, or of a co-reactant with Al or Zn, was found to raise the deposit steeply, to several layers. All four functionals put every checked deposition from a halide, a carbonyl or RuO4 too far uphill, by about half of its enthalpy's mean size, so a lack of growth, or etching, may be false even where they agree. This model missed our pass mark against published processes (70% of each outcome right, and temperatures within 50 K, better than guessing their median and 75% in order). So did an earlier version, whose cases guided its changes. It ran at its own doses, on flat faces, and is fitted to no case, but wasn't built blind to any. Growth counted, self-limited or not, at any temperature that the paper tried, unless one foreign solid stayed favoured. The figures are rev-vdW-DF2's. Its new cases are too few for a pass. Of 6 processes that grew the metal, it grew it in 3, but all of those are just old cases with one more dose. In 6 that grew an oxide or a nitride, it grew no metal, but nothing else either. For 7 precursors, its temperatures of decomposition were a mean 219 K from the published ones (42% of the absolute temperature; +162 K with its sign), or 120 K (23%; +40 K) if their carbon can become graphite, against 85 K for guessing their median. Many of the published ones are only upper bounds, and one is disputed. On the old cases, which are no test of the changes, it grew the metal in 19 of the 24 that did (RPBE in 4, and rev-vdW-DF2 in 2 if every adsorbate crowds every other), and wrongly in 3 of the 11 that didn't. It was off by 78 K (16%; +58 K) in 18 lowest reported temperatures of growth, against 47 K for guessing, and by 267 K (50%; +255 K) in 8 of decomposition, or 126 K (24%; +37 K) with graphite, against 86 K. Temperatures outside 50 to 650 °C count as those ends, and without graphite 9 of the 15 precursors didn't decompose below 650 °C. Most of the processes that grew the metal burn the ligands of Ru, Rh or Ir, and none confirms the model's growth from a chloride, or of a silicide or an aluminide. The model also missed our pass mark on published processes for Co, Cu, Ni, Pt, W and four nitrides, with no silicide or aluminide among them. They were listed beforehand, but the model was then changed after runs on closely related cycles, and a few weren't calculated. In rev-vdW-DF2 it grew the metal in 13 of 15 that did (7 if every adsorbate crowds every other, and 4 in RPBE), though two of those were only a Cu precursor's own decomposition. The count stayed at 13 until more of nitrogen's steps were added, which made it 14, but that came after these results had been seen, so the gain is no test. It grew the metal in just 2 of 12 more that had been set aside as poorer tests. It grew a conducting nitride in 2 of 10 that did, and only from 450 °C. Of 28 that gave an oxide, another nitride or nothing, it wrongly grew the conductor in 11 (4 with that crowding), and nothing in 14. With O₂ or O₃ as the only co-reactant, all 12 processes of Co, Cu, Ni and W really gave oxides, but it gave the metal in 7. It was off by a mean 122 K (23% of the absolute temperature; +89 K with its sign) in 11 lowest reported temperatures of growth, most of all on the nitrides, against 79 K for guessing their median. In 11 temperatures of decomposition, many only bounds and none on Cu or Ni, it was off by 264 K (51%; +264 K), or 135 K (26%; +84 K) with graphite, against 66 K. Those figures count as 650 °C the 2 that didn't grow below that, and the 7 that didn't decompose (1 with graphite)."], "members": [{"member": "MnP-type RhSi(011)", "note": "The cycles already deposit from 548 K in r²SCAN+rVV10 (solid SiP) and 498 K in optB88-vdW (solid SiP), and only the favouring of that solid keeps this from counting. How much of it would form wasn't calculated. At 300 °C rev-vdW-DF2 favours solid SiP after [RhCl(PF3)2]2, by 0.17 eV an atom. The model keeps such atoms on top, for another dose to remove, so a real film may be less pure, or that solid. At 225 to 475 °C in rev-vdW-DF2; 375 to 525 °C in r²SCAN+rVV10; 325 to 450 °C in optB88-vdW the deposit's ratio of Si to Rh is over an eighth off 1, so some or all of it is another silicide or the metal, though it counts as RhSi. Any metal from the precursor by itself grows at this compound face's rates, though it would soon cover the face, so such growth may be false. In rev-vdW-DF2 at 300 °C more of the metal goes into Rh3Si4 than into RhSi. It counts as the film because the whole deposit is within 9 at.% of its composition. In rev-vdW-DF2 at 350 to 400 °C a dose converts or removes nearly all of the main solid in the one layer within reach, so with a deeper reach it might go on. Near or below the simulated amounts of Cl*, DFT's layers rebuild the face or react, so their saturation is unsure, and a real face may go on reacting.", "rev-vdW-DF2": 498.0, "r²SCAN+rVV10": 648.0, "optB88-vdW": 598.0, "RPBE": 548.0}, {"member": "Rh(100)", "note": "None up to 923 K in r²SCAN+rVV10. With shared crowding, none. The cycles already deposit from 323 K in rev-vdW-DF2 (solid RhSi), 323 K in r²SCAN+rVV10 (solid Rh2Si), 323 K in optB88-vdW (solid RhSi) and 323 K in RPBE (solid RhSi), and only the favouring of that solid keeps this from counting. How much of it would form wasn't calculated. At 50 to 125 °C in r²SCAN+rVV10; 200 to 350 °C in RPBE growth counts as unlimited only because it's over 30 atoms a nm². It may be saturated, since one layer of Si or B can reduce about 70. Only thresholds tell the two apart, so it may still rise in step with the dose. At 50 °C in rev-vdW-DF2; 50 °C in RPBE the cycles don't settle, but swing, and their mean is given. Such swings need the model's uniform layer, and may not be real.", "rev-vdW-DF2": 698.0, "optB88-vdW": 648.0, "RPBE": 523.0}, {"member": "Rh(111)", "note": "None up to 923 K in rev-vdW-DF2, r²SCAN+rVV10 and optB88-vdW. The cycles already deposit from 323 K in rev-vdW-DF2 (solid RhSi), 323 K in r²SCAN+rVV10 (solid RhSi), 323 K in optB88-vdW (solid RhSi) and 323 K in RPBE (solid Rh2Si), and only the favouring of that solid keeps this from counting. How much of it would form wasn't calculated. RhCl3 (which is assumed to be as volatile as RhI3) leaves as fast as its vapour pressure in the model allows at 550 to 625 °C in r²SCAN+rVV10; 525 °C in optB88-vdW. That rate is an upper bound, and the pressure can be several powers of ten off, so any etching, onset or end of growth there is unsure. At 350 to 375 °C in rev-vdW-DF2; 325 to 375 °C in optB88-vdW; 125 to 300 °C in RPBE growth counts as unlimited only because it's over 30 atoms a nm². It may be saturated, since one layer of Si or B can reduce about 70.", "RPBE": 573.0}, {"member": "Rh(211)", "note": "None up to 923 K in rev-vdW-DF2, r²SCAN+rVV10 and optB88-vdW. The cycles already deposit from 348 K in rev-vdW-DF2 (solid RhSi), 373 K in r²SCAN+rVV10 (solid Rh3Si4), 323 K in optB88-vdW (solid RhSi) and 348 K in RPBE (solid RhSi), and only the favouring of that solid keeps this from counting. How much of it would form wasn't calculated. In the model all sites are alike, and each fragment and top has the best place that was found, so on this face every site can act as the step's edge, and the terraces have no paths of their own. RhCl3 (which is assumed to be as volatile as RhI3) leaves as fast as its vapour pressure in the model allows at 550 to 625 °C in r²SCAN+rVV10; 525 to 550 °C in optB88-vdW. That rate is an upper bound, and the pressure can be several powers of ten off, so any etching, onset or end of growth there is unsure. It may be saturated, since one layer of Si or B can reduce about 70. Near or below the simulated amounts of Si*, DFT's layers rebuild the face or react, so their saturation is unsure, and a real face may go on reacting.", "RPBE": 523.0}], "agreement": {"margin": 25.0, "all methods but RPBE": {"on_each_member's_sign": {"agree": 2, "disagree": 0}, "on_each_pair's_order": {"agree": 1, "disagree": 0}}, "all methods": {"on_each_member's_sign": {"agree": 2, "disagree": 0}, "on_each_pair's_order": {"agree": 0, "disagree": 0, "too_close_to_tell": 1}}, "optB88-vdW against rev-vdW-DF2": {"on_each_member's_sign": {"agree": 2, "disagree": 0}, "on_each_pair's_order": {"agree": 1, "disagree": 0}, "mean_difference": 25.0, "mean_absolute_difference_as_percent_of_the_mean_size": 12.5, "mean_absolute_difference_in_changes_between_members_as_percent_of_their_mean_size": 75.0}, "RPBE against rev-vdW-DF2": {"on_each_member's_sign": {"agree": 2, "disagree": 0}, "on_each_pair's_order": {"agree": 0, "disagree": 0, "too_close_to_tell": 1}, "mean_difference": -62.5, "mean_absolute_difference_as_percent_of_the_mean_size": 18.8, "mean_absolute_difference_in_changes_between_members_as_percent_of_their_mean_size": 112.5}}}, {"quantity": "the lowest temperature at which the precursor by itself goes on depositing its metal, or a carbide, nitride, oxide or phosphide of it, in K", "methods_and_checks": ["Our own mean-field simulations of thermal ALD on one face of the film, every 25 °C from 50 to 650 °C, with rate constants from plane-wave DFT: rev-vdW-DF2's structures and vibrations, and each functional's single points. Doses are 10 Pa of the precursor for 2 s and 100 Pa of each co-reactant for 10 s. optB88-vdW is close kin to rev-vdW-DF2, and RPBE has no dispersion, which can give a molecule a false barrier to landing. The model has only the film's own surface and buries free carbon only where a quantity says so, so it can miss the decomposition that ends a real window. It assumes that by-products never return, so that an uphill cycle can run, that a dose of Si or B limits itself, and that just one layer of a compound film can react in a cycle, and mixes freely. It also assumes that H and a co-reactant's own species don't crowd the precursor's, though in DFT's layers they do. Many windows rest on that, so a note gives rev-vdW-DF2's value with shared crowding where it differs. Each cycle has its own list of steps, whose choice can change a carbon-bearing precursor's growth hundreds of times, and decide whether there is any. A full layer can jam, since a step's products need their whole size in it, which can give a false lack of growth. Growth can be very sensitive to those sizes: making one residue 7% smaller cut one cycle's a hundredfold, and giving fragments that differ only in H their own sizes, in place of one, moved some onsets by over 200 K, in several functionals alike. Growth counts as the film's where it's near its composition, the precursor doesn't go on depositing with its residues, and no one foreign solid stays favoured, with over one atom a nm² of its foreign elements on the face, through all the doses (in unlimited growth, the precursor's) of the last cycle, or of most of the last ones where they swing. One usually is after some dose, so a real film may be impure. Growth doesn't count as self-limited where a longer dose of the precursor, or of a co-reactant with Al or Zn, was found to raise the deposit steeply, to several layers. All four functionals put every checked deposition from a halide, a carbonyl or RuO4 too far uphill, by about half of its enthalpy's mean size, so a lack of growth, or etching, may be false even where they agree. This model missed our pass mark against published processes (70% of each outcome right, and temperatures within 50 K, better than guessing their median and 75% in order). So did an earlier version, whose cases guided its changes. It ran at its own doses, on flat faces, and is fitted to no case, but wasn't built blind to any. Growth counted, self-limited or not, at any temperature that the paper tried, unless one foreign solid stayed favoured. The figures are rev-vdW-DF2's. Its new cases are too few for a pass. Of 6 processes that grew the metal, it grew it in 3, but all of those are just old cases with one more dose. In 6 that grew an oxide or a nitride, it grew no metal, but nothing else either. For 7 precursors, its temperatures of decomposition were a mean 219 K from the published ones (42% of the absolute temperature; +162 K with its sign), or 120 K (23%; +40 K) if their carbon can become graphite, against 85 K for guessing their median. Many of the published ones are only upper bounds, and one is disputed. On the old cases, which are no test of the changes, it grew the metal in 19 of the 24 that did (RPBE in 4, and rev-vdW-DF2 in 2 if every adsorbate crowds every other), and wrongly in 3 of the 11 that didn't. It was off by 78 K (16%; +58 K) in 18 lowest reported temperatures of growth, against 47 K for guessing, and by 267 K (50%; +255 K) in 8 of decomposition, or 126 K (24%; +37 K) with graphite, against 86 K. Temperatures outside 50 to 650 °C count as those ends, and without graphite 9 of the 15 precursors didn't decompose below 650 °C. Most of the processes that grew the metal burn the ligands of Ru, Rh or Ir, and none confirms the model's growth from a chloride, or of a silicide or an aluminide. The model also missed our pass mark on published processes for Co, Cu, Ni, Pt, W and four nitrides, with no silicide or aluminide among them. They were listed beforehand, but the model was then changed after runs on closely related cycles, and a few weren't calculated. In rev-vdW-DF2 it grew the metal in 13 of 15 that did (7 if every adsorbate crowds every other, and 4 in RPBE), though two of those were only a Cu precursor's own decomposition. The count stayed at 13 until more of nitrogen's steps were added, which made it 14, but that came after these results had been seen, so the gain is no test. It grew the metal in just 2 of 12 more that had been set aside as poorer tests. It grew a conducting nitride in 2 of 10 that did, and only from 450 °C. Of 28 that gave an oxide, another nitride or nothing, it wrongly grew the conductor in 11 (4 with that crowding), and nothing in 14. With O₂ or O₃ as the only co-reactant, all 12 processes of Co, Cu, Ni and W really gave oxides, but it gave the metal in 7. It was off by a mean 122 K (23% of the absolute temperature; +89 K with its sign) in 11 lowest reported temperatures of growth, most of all on the nitrides, against 79 K for guessing their median. In 11 temperatures of decomposition, many only bounds and none on Cu or Ni, it was off by 264 K (51%; +264 K), or 135 K (26%; +84 K) with graphite, against 66 K. Those figures count as 650 °C the 2 that didn't grow below that, and the 7 that didn't decompose (1 with graphite)."], "members": [{"member": "MnP-type RhSi(011)", "note": "Any metal from the precursor by itself grows at this compound face's rates, though it would soon cover the face, so such growth may be false. Near or below the simulated amounts of Cl*, DFT's layers rebuild the face or react, so their saturation is unsure, and a real face may go on reacting.", "rev-vdW-DF2": 648.0, "r²SCAN+rVV10": 723.0, "optB88-vdW": 673.0, "RPBE": 748.0}, {"member": "Rh(100)", "rev-vdW-DF2": 623.0, "r²SCAN+rVV10": 698.0, "optB88-vdW": 648.0, "RPBE": 598.0}, {"member": "Rh(111)", "note": "RhCl3 (which is assumed to be as volatile as RhI3) leaves as fast as its vapour pressure in the model allows at 550 to 625 °C in r²SCAN+rVV10; 525 °C in optB88-vdW. That rate is an upper bound, and the pressure can be several powers of ten off, so any etching, onset or end of growth there is unsure.", "rev-vdW-DF2": 648.0, "r²SCAN+rVV10": 698.0, "optB88-vdW": 623.0, "RPBE": 548.0}, {"member": "Rh(211)", "note": "In the model all sites are alike, and each fragment and top has the best place that was found, so on this face every site can act as the step's edge, and the terraces have no paths of their own. RhCl3 (which is assumed to be as volatile as RhI3) leaves as fast as its vapour pressure in the model allows at 550 to 625 °C in r²SCAN+rVV10; 525 to 550 °C in optB88-vdW. That rate is an upper bound, and the pressure can be several powers of ten off, so any etching, onset or end of growth there is unsure.", "rev-vdW-DF2": 573.0, "r²SCAN+rVV10": 648.0, "optB88-vdW": 573.0, "RPBE": 523.0}], "agreement": {"margin": 25.0, "all methods but RPBE": {"on_each_member's_sign": {"agree": 4, "disagree": 0}, "on_each_pair's_order": {"agree": 3, "disagree": 0, "too_close_to_tell": 3}}, "all methods": {"on_each_member's_sign": {"agree": 4, "disagree": 0}, "on_each_pair's_order": {"agree": 2, "disagree": 0, "too_close_to_tell": 4}}, "r²SCAN+rVV10 against rev-vdW-DF2": {"on_each_member's_sign": {"agree": 4, "disagree": 0}, "on_each_pair's_order": {"agree": 3, "disagree": 0, "too_close_to_tell": 3}, "mean_difference": 68.8, "mean_absolute_difference_as_percent_of_the_mean_size": 11.0, "mean_absolute_difference_in_changes_between_members_as_percent_of_their_mean_size": 30.0}, "optB88-vdW against rev-vdW-DF2": {"on_each_member's_sign": {"agree": 4, "disagree": 0}, "on_each_pair's_order": {"agree": 3, "disagree": 0, "too_close_to_tell": 3}, "mean_difference": 6.25, "mean_absolute_difference_as_percent_of_the_mean_size": 3.0, "mean_absolute_difference_in_changes_between_members_as_percent_of_their_mean_size": 70.0}, "RPBE against rev-vdW-DF2": {"on_each_member's_sign": {"agree": 4, "disagree": 0}, "on_each_pair's_order": {"agree": 2, "disagree": 0, "too_close_to_tell": 4}, "mean_difference": -18.8, "mean_absolute_difference_as_percent_of_the_mean_size": 11.0, "mean_absolute_difference_in_changes_between_members_as_percent_of_their_mean_size": 250.0}}}, {"quantity": "the width of the film's window of self-limited growth up to 400 °C, in K (25 for each temperature in it)", "methods_and_checks": ["Our own mean-field simulations of thermal ALD on one face of the film, every 25 °C from 50 to 650 °C, with rate constants from plane-wave DFT: rev-vdW-DF2's structures and vibrations, and each functional's single points. Doses are 10 Pa of the precursor for 2 s and 100 Pa of each co-reactant for 10 s. optB88-vdW is close kin to rev-vdW-DF2, and RPBE has no dispersion, which can give a molecule a false barrier to landing. The model has only the film's own surface and buries free carbon only where a quantity says so, so it can miss the decomposition that ends a real window. It assumes that by-products never return, so that an uphill cycle can run, that a dose of Si or B limits itself, and that just one layer of a compound film can react in a cycle, and mixes freely. It also assumes that H and a co-reactant's own species don't crowd the precursor's, though in DFT's layers they do. Many windows rest on that, so a note gives rev-vdW-DF2's value with shared crowding where it differs. Each cycle has its own list of steps, whose choice can change a carbon-bearing precursor's growth hundreds of times, and decide whether there is any. A full layer can jam, since a step's products need their whole size in it, which can give a false lack of growth. Growth can be very sensitive to those sizes: making one residue 7% smaller cut one cycle's a hundredfold, and giving fragments that differ only in H their own sizes, in place of one, moved some onsets by over 200 K, in several functionals alike. Growth counts as the film's where it's near its composition, the precursor doesn't go on depositing with its residues, and no one foreign solid stays favoured, with over one atom a nm² of its foreign elements on the face, through all the doses (in unlimited growth, the precursor's) of the last cycle, or of most of the last ones where they swing. One usually is after some dose, so a real film may be impure. Growth doesn't count as self-limited where a longer dose of the precursor, or of a co-reactant with Al or Zn, was found to raise the deposit steeply, to several layers. All four functionals put every checked deposition from a halide, a carbonyl or RuO4 too far uphill, by about half of its enthalpy's mean size, so a lack of growth, or etching, may be false even where they agree. This model missed our pass mark against published processes (70% of each outcome right, and temperatures within 50 K, better than guessing their median and 75% in order). So did an earlier version, whose cases guided its changes. It ran at its own doses, on flat faces, and is fitted to no case, but wasn't built blind to any. Growth counted, self-limited or not, at any temperature that the paper tried, unless one foreign solid stayed favoured. The figures are rev-vdW-DF2's. Its new cases are too few for a pass. Of 6 processes that grew the metal, it grew it in 3, but all of those are just old cases with one more dose. In 6 that grew an oxide or a nitride, it grew no metal, but nothing else either. For 7 precursors, its temperatures of decomposition were a mean 219 K from the published ones (42% of the absolute temperature; +162 K with its sign), or 120 K (23%; +40 K) if their carbon can become graphite, against 85 K for guessing their median. Many of the published ones are only upper bounds, and one is disputed. On the old cases, which are no test of the changes, it grew the metal in 19 of the 24 that did (RPBE in 4, and rev-vdW-DF2 in 2 if every adsorbate crowds every other), and wrongly in 3 of the 11 that didn't. It was off by 78 K (16%; +58 K) in 18 lowest reported temperatures of growth, against 47 K for guessing, and by 267 K (50%; +255 K) in 8 of decomposition, or 126 K (24%; +37 K) with graphite, against 86 K. Temperatures outside 50 to 650 °C count as those ends, and without graphite 9 of the 15 precursors didn't decompose below 650 °C. Most of the processes that grew the metal burn the ligands of Ru, Rh or Ir, and none confirms the model's growth from a chloride, or of a silicide or an aluminide. The model also missed our pass mark on published processes for Co, Cu, Ni, Pt, W and four nitrides, with no silicide or aluminide among them. They were listed beforehand, but the model was then changed after runs on closely related cycles, and a few weren't calculated. In rev-vdW-DF2 it grew the metal in 13 of 15 that did (7 if every adsorbate crowds every other, and 4 in RPBE), though two of those were only a Cu precursor's own decomposition. The count stayed at 13 until more of nitrogen's steps were added, which made it 14, but that came after these results had been seen, so the gain is no test. It grew the metal in just 2 of 12 more that had been set aside as poorer tests. It grew a conducting nitride in 2 of 10 that did, and only from 450 °C. Of 28 that gave an oxide, another nitride or nothing, it wrongly grew the conductor in 11 (4 with that crowding), and nothing in 14. With O₂ or O₃ as the only co-reactant, all 12 processes of Co, Cu, Ni and W really gave oxides, but it gave the metal in 7. It was off by a mean 122 K (23% of the absolute temperature; +89 K with its sign) in 11 lowest reported temperatures of growth, most of all on the nitrides, against 79 K for guessing their median. In 11 temperatures of decomposition, many only bounds and none on Cu or Ni, it was off by 264 K (51%; +264 K), or 135 K (26%; +84 K) with graphite, against 66 K. Those figures count as 650 °C the 2 that didn't grow below that, and the 7 that didn't decompose (1 with graphite)."], "members": [{"member": "MnP-type RhSi(011)", "note": "With shared crowding, 125 K. At 300 °C rev-vdW-DF2 favours solid SiP after [RhCl(PF3)2]2, by 0.17 eV an atom. The model keeps such atoms on top, for another dose to remove, so a real film may be less pure, or that solid. At 225 to 475 °C in rev-vdW-DF2; 375 to 525 °C in r²SCAN+rVV10; 325 to 450 °C in optB88-vdW the deposit's ratio of Si to Rh is over an eighth off 1, so some or all of it is another silicide or the metal, though it counts as RhSi. Any metal from the precursor by itself grows at this compound face's rates, though it would soon cover the face, so such growth may be false. In rev-vdW-DF2 at 300 °C more of the metal goes into Rh3Si4 than into RhSi. It counts as the film because the whole deposit is within 9 at.% of its composition. In rev-vdW-DF2 at 350 to 400 °C a dose converts or removes nearly all of the main solid in the one layer within reach, so with a deeper reach it might go on. Near or below the simulated amounts of Cl*, DFT's layers rebuild the face or react, so their saturation is unsure, and a real face may go on reacting.", "r²SCAN+rVV10": 50.0, "optB88-vdW": 50.0}, {"member": "Rh(100)", "note": "At 50 to 125 °C in r²SCAN+rVV10; 200 to 350 °C in RPBE growth counts as unlimited only because it's over 30 atoms a nm². It may be saturated, since one layer of Si or B can reduce about 70. Only thresholds tell the two apart, so it may still rise in step with the dose. At 50 °C in rev-vdW-DF2; 50 °C in RPBE the cycles don't settle, but swing, and their mean is given. Such swings need the model's uniform layer, and may not be real.", "rev-vdW-DF2": 0.0, "r²SCAN+rVV10": 0.0, "optB88-vdW": 50.0, "RPBE": 0.0}, {"member": "Rh(111)", "note": "RhCl3 (which is assumed to be as volatile as RhI3) leaves as fast as its vapour pressure in the model allows at 550 to 625 °C in r²SCAN+rVV10; 525 °C in optB88-vdW. That rate is an upper bound, and the pressure can be several powers of ten off, so any etching, onset or end of growth there is unsure. At 350 to 375 °C in rev-vdW-DF2; 325 to 375 °C in optB88-vdW; 125 to 300 °C in RPBE growth counts as unlimited only because it's over 30 atoms a nm². It may be saturated, since one layer of Si or B can reduce about 70.", "rev-vdW-DF2": 0.0, "r²SCAN+rVV10": 0.0, "optB88-vdW": 0.0, "RPBE": 0.0}, {"member": "Rh(211)", "note": "In the model all sites are alike, and each fragment and top has the best place that was found, so on this face every site can act as the step's edge, and the terraces have no paths of their own. RhCl3 (which is assumed to be as volatile as RhI3) leaves as fast as its vapour pressure in the model allows at 550 to 625 °C in r²SCAN+rVV10; 525 to 550 °C in optB88-vdW. That rate is an upper bound, and the pressure can be several powers of ten off, so any etching, onset or end of growth there is unsure. It may be saturated, since one layer of Si or B can reduce about 70. Near or below the simulated amounts of Si*, DFT's layers rebuild the face or react, so their saturation is unsure, and a real face may go on reacting.", "rev-vdW-DF2": 0.0, "r²SCAN+rVV10": 0.0, "optB88-vdW": 0.0, "RPBE": 0.0}]}]}